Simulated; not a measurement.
{"material": "P31c Si₃N₄(10-10) on I4mm BaSrTi₂O₆(100) [perovskite (110)]", "family": "junctions of semiconductors and insulators", "design": {"substrate": "BaSrTi2O6", "film": "Si3N4 P31c", "fit": 1}, "method": "One abrupt interface between two stoichiometric slabs in vacuum, at 0 K, with the film strained to the substrate. Indices are on the axes of each space group's standard setting. Each crystal was relaxed beforehand in r²SCAN+rVV10 in VASP. The learned potential PET-MAD ranked its faces and endings, and with D3 chose the arrangement, and but for magnetic metals and some other magnets set the film's thinning and inner displacements and each slab's far face, which DFT holds as they are. r²SCAN+rVV10 in our DFT code (PAW, 480 eV, dipole correction) relaxed up to 6 Å on each side of the interface, and the same atoms of each slab alone, for up to three pairs of endings. The values are those of the pair with the highest work of separation less the cost of its two cuts, which is the potential's less what the bare slabs gain in DFT. Band edges are those of the unstrained bulk crystals in HSE06, plus any spin–orbit shift from r²SCAN in VASP, lined up by the atoms' potentials in each slab's middle, and followed to the interface along any field there.", "check_against_measurements": {"summary": "The valence offsets were compared with published measurements on 103 pairs, whatever face was measured, and the conduction offsets on 40, many of them derived from measured gaps. They were 0.91 and 0.93 eV off (root mean square). Half of the valence offsets were within 0.38 eV, but 19 missed by over 1 eV, and the worst by 3.9 eV. Sorted afterwards, those with a face that is said to be made neutral by a partly filled plane, or with a warning of a field, did no better than predicting no change, and those with a gap of over 6 eV were about 1.2 eV off. The work and the dipole are unchecked. About a fifth of the library was added after this comparison: most of its magnets, ordered alloys and semimetals, every crystal of over 24 atoms, and those with Pr, Nd or a noble gas.", "properties": {"valence offset": {"bar": "missed, with a mean error in a change of 0.92 eV, against a bar of 0.35 and 1.76 for predicting no change", "least_change_taken_as_resolved": "0.95 eV"}, "conduction offset": {"bar": "missed, with a mean error in a change of 0.70 eV, against a bar of 0.35 and 1.42 for predicting no change", "least_change_taken_as_resolved": "0.95 eV"}}}, "known_limit": "Our DFT code often warns that a k-mesh, which is shifted off Γ, lacks the crystal's symmetry. For 107 bulk crystals with that warning, the HSE06 gaps were within 0.1 eV of VASP's. Its effect on the slabs is untested.", "warnings": ["BaSrTi₂O₆ is a small ordered cell, which stands for a crystal whose mixed atoms are usually disordered. Its gap and band edges may differ from a random one's by a few tenths of an eV.", "Only those faces of Si₃N₄ that have small cells were tried, so it may have one of lower energy.", "Nothing tests how far the two crystals would react in time, or whether this interface could be grown. Other faces, endings or oxygen contents can give very different values."], "caution": "Some of these results are doubtful; see the notes after them.", "substrate": {"formula": "BaSrTi2O6", "space_group": "I4mm", "lattice_lengths_A": [5.577, 5.577, 7.928], "face": "(100)", "cells_in_the_ending": 1, "outer_planes_before_relaxing": "O₂, BaSrTi₂O₂ at 1.4 Å, O₄ at 2.8 Å (the cut goes through a plane of O₄, and leaves it partly filled, with O₂)", "on_the_relaxed_bare_face": "each element's outermost atom lies at a depth of 0.0 Å for O, 0.9 Å for Ba, 1.1 Å for Sr and 1.2 Å for Ti", "hse06_gap_eV": 3.31, "r2scan_rvv10_gap_without_spin_orbit_coupling_eV": 2.23, "spin_orbit_coupling_included": true, "bare_ionisation_energy_eV": 7.02, "bare_electron_affinity_eV": 3.72}, "film": {"formula": "Si3N4", "space_group": "P31c", "lattice_lengths_A": [7.744, 7.744, 5.614], "face": "(10-10)", "cells_in_the_ending": 1, "outer_planes_before_relaxing": "N₂, Si₂N at 0.5 Å, Si at 1.1 Å, Si at 1.7 Å (the cut goes through a plane of N₄, and leaves it partly filled, with N₂)", "on_the_relaxed_bare_face": "each element's outermost atom lies at a depth of 0.0 Å for N and 0.7 Å for Si", "note": "The lattice lengths are the unstrained crystal's, and the bare levels the strained film's.", "hse06_gap_eV": 6.14, "r2scan_rvv10_gap_without_spin_orbit_coupling_eV": 5.31, "spin_orbit_coupling_included": false, "bare_ionisation_energy_eV": 9.31, "bare_electron_affinity_eV": 3.17}, "fit": "1 cell of Si₃N₄(10-10) on 1 of BaSrTi₂O₆(100), with [0001] along [010], in 44.2 Å² and 154 atoms; the film is strained by +2.4% and −0.7% in the plane and −0.6% along its normal", "values": {"valence_offset_eV": 1.48, "conduction_offset_eV": 4.32, "work_of_separation_J_per_m2": 2.96, "shortest_distance_across_A": 1.62, "interface_dipole_eV": 3.77, "alignment": "staggered (type II), with the lower conduction edge in BaSrTi₂O₆ and the higher valence edge in Si₃N₄"}, "standard_errors": {}, "definitions": {"valence_offset_eV": "The film's valence edge less the substrate's.", "conduction_offset_eV": "The film's conduction edge less the substrate's.", "work_of_separation_J_per_m2": "The energy to part the interface into two relaxed slabs, with the film still strained.", "shortest_distance_across_A": "The shortest distance between an atom of the substrate and one of the film.", "interface_dipole_eV": "How far joining raises the film's levels against the substrate's, from where a common vacuum level puts them."}, "search": ["the learned potential PET-MAD, with D3's dispersion, relaxed 64 placings of 2 pairs of endings, and has a work of separation of 3.04 J/m² for this one", "BaSrTi₂O₆ ends, before relaxing and in one cell of its face, in O₂, BaSrTi₂O₂ at 1.4 Å, O₄ at 2.8 Å (the cut goes through a plane of O₄, and leaves it partly filled, with O₂)", "Si₃N₄ ends, before relaxing and in one cell of its face, in N₂, Si₂N at 0.5 Å, Si at 1.1 Å, Si at 1.7 Å (the cut goes through a plane of N₄, and leaves it partly filled, with N₂)", "BaSrTi₂O₆'s indices are on its ordered cell's axes, and its (100) is the (110) face of its parent perovskite"], "other_endings": ["in the same DFT with Si₃N₄ ending in Si, SiN at 0.7 Å, N₄ at 1.2 Å, Si at 1.7 Å (the cut goes through a plane of Si₂, and leaves it partly filled, with Si), which ranks 0.67 J/m² behind: valence offset +2.33 eV, conduction offset +5.17 eV, dipole +1.99 eV and work of separation 1.89 J/m², with a bare ionisation energy of 6.69 eV for Si₃N₄ and Si–O nearest across (its joined cell's furthest atom, of Ba, moved 1.94 Å; less sure, for a field in a slab, charge in r²SCAN's own bands, states deep in a bare slab's gap, a rearranged joined cell and the start of a reaction or of mixing)"], "bonding": "shortest distance across 1.62 Å (Si–O, the film's atom first); contacts within 1.17 times their covalent radii and 0.7 Å of both atoms' shortest: Si–O 6.8 per nm² at 1.62–1.68 Å, N–Ti 6.8 per nm² at 1.91–2.21 Å, N–Ba 2.3 per nm² at 2.52 Å, N–Sr 2.3 per nm² at 2.53 Å", "structure": {"cell_A": [[5.577, 0.0, 0.0], [0.0, 7.928, 0.0], [0.0, 0.0, 53.76]], "symbols": "O O Ba Sr Ti Ti O O O O O O Ba Sr Ti Ti O O O O O O Ba Sr Ti Ti O O O O O O Ba Sr Ti Ti O O O O O O Ba Sr Ti Ti O O O O O O Ba Sr Ti Ti O O O O O O Ba Sr Ti Ti O O O O N N N Si Si Si Si N N N N N Si Si Si Si N N N N N Si Si Si Si N N N N N N Si Si Si Si N N N N N Si Si Si Si N N N N N Si Si Si Si N N N N N N Si Si Si Si N N N N N Si Si Si Si N N N N N Si Si Si Si N N N", "substrate_atoms": 70, "positions_from_the_learned_potential_A": [[1.21, 2.05, 7.05], [4.34, 5.78, 7.05], [5.57, 7.88, 7.97], [5.55, 3.92, 8.22], [3.04, 5.9, 8.22], [2.51, 1.96, 8.21], [2.77, 7.87, 8.1], [2.8, 3.89, 8.21], [4.06, 5.95, 9.71], [1.21, 5.86, 9.41], [1.5, 1.87, 9.7], [4.34, 1.91, 9.43], [2.77, 3.93, 10.98], [2.8, 7.92, 10.97], [5.52, 1.98, 10.94], [0.05, 5.98, 10.93], [5.57, 3.87, 10.93], [0.02, 7.84, 10.94], [1.4, 1.91, 12.34], [4.18, 1.91, 12.34], [4.19, 5.87, 12.35], [1.39, 5.87, 12.35], [0.0, 7.89, 13.74], [0.0, 3.95, 13.74], [2.79, 5.95, 13.74], [2.79, 1.98, 13.74], [2.79, 7.84, 13.74], [2.79, 3.88, 13.74], [4.19, 5.87, 15.13], [1.39, 5.87, 15.13], [1.4, 1.91, 15.13], [4.18, 1.91, 15.13], [2.79, 3.93, 16.52], [2.79, 7.92, 16.52], [0.0, 1.98, 16.52], [0.0, 5.95, 16.52], [0.0, 3.88, 16.52], [0.0, 7.84, 16.52], [1.4, 1.91, 17.92], [4.18, 1.91, 17.92], [4.19, 5.87, 17.92], [1.39, 5.87, 17.92], [0.0, 7.89, 19.31], [0.0, 3.95, 19.31], [2.79, 5.95, 19.31], [2.79, 1.98, 19.31], [2.79, 7.84, 19.31], [2.79, 3.88, 19.31], [4.08, 5.92, 20.78], [1.32, 5.9, 20.67], [1.41, 1.9, 20.75], [4.18, 1.92, 20.74], [2.83, 3.97, 22.15], [2.85, 7.78, 22.02], [0.02, 1.92, 22.04], [0.1, 5.8, 22.13], [5.57, 3.91, 21.99], [5.51, 7.92, 22.12], [1.44, 2.07, 23.55], [4.25, 2.15, 23.59], [4.27, 5.7, 23.92], [1.4, 5.83, 23.35], [0.37, 7.75, 24.7], [0.1, 3.76, 24.98], [3.29, 6.1, 25.52], [2.89, 1.74, 24.75], [3.02, 7.92, 24.56], [2.28, 4.3, 25.74], [1.92, 6.84, 26.7], [0.63, 1.74, 26.44], [2.39, 3.51, 46.54], [0.75, 5.95, 46.71], [1.87, 0.7, 46.39], [0.88, 7.44, 46.02], [1.76, 4.89, 46.02], [2.07, 2.15, 45.65], [4.77, 3.08, 44.51], [0.62, 2.26, 44.46], [3.38, 2.14, 44.44], [0.07, 7.42, 44.46], [1.82, 5.19, 44.28], [4.61, 4.67, 44.0], [0.31, 5.86, 43.76], [0.35, 0.85, 43.41], [3.05, 4.82, 43.15], [3.09, 1.8, 42.78], [1.84, 0.64, 42.53], [4.64, 1.17, 42.25], [2.81, 3.41, 42.15], [0.52, 6.2, 42.07], [3.31, 6.1, 42.02], [1.95, 7.09, 41.63], [4.74, 6.05, 41.04], [4.75, 1.12, 40.51], [3.13, 3.64, 40.47], [4.65, 4.48, 40.25], [3.34, 1.98, 39.96], [1.96, 7.4, 39.94], [4.75, 7.4, 39.94], [0.55, 1.97, 39.92], [1.86, 4.48, 39.63], [0.34, 3.64, 39.4], [1.96, 1.12, 39.36], [1.96, 6.05, 38.84], [4.75, 7.09, 38.23], [0.53, 6.1, 37.84], [3.33, 6.18, 37.82], [0.02, 3.42, 37.72], [1.84, 1.19, 37.63], [4.64, 0.64, 37.32], [0.32, 1.83, 37.07], [0.31, 4.8, 36.7], [3.1, 0.83, 36.5], [3.11, 5.79, 36.13], [1.85, 4.61, 35.88], [4.63, 5.15, 35.57], [2.81, 7.38, 35.48], [0.54, 2.21, 35.39], [3.32, 2.14, 35.36], [1.96, 3.12, 34.97], [4.74, 2.08, 34.37], [4.75, 5.08, 33.84], [3.13, 7.61, 33.8], [4.65, 0.52, 33.58], [3.34, 5.94, 33.29], [1.96, 3.44, 33.27], [4.75, 3.44, 33.27], [0.55, 5.94, 33.25], [1.86, 0.52, 32.96], [0.34, 7.6, 32.74], [1.96, 5.08, 32.7], [1.95, 2.09, 32.16], [4.74, 3.11, 31.56], [0.53, 2.13, 31.19], [3.3, 2.25, 31.1], [0.02, 7.4, 31.05], [1.8, 5.09, 30.99], [4.62, 4.61, 30.7], [0.3, 5.79, 30.45], [0.32, 0.86, 30.01], [3.09, 4.81, 29.86], [3.09, 1.88, 29.39], [1.83, 0.69, 29.12], [4.66, 1.33, 28.9], [2.79, 3.49, 28.72], [0.54, 6.17, 28.8], [3.33, 6.23, 28.96], [1.96, 7.04, 28.32], [4.69, 6.24, 27.87], [4.86, 1.21, 27.16], [3.18, 3.73, 27.04], [4.37, 4.95, 26.8], [3.63, 2.2, 26.45], [4.51, 7.48, 26.78]], "relaxed_positions_A": [[1.21, 2.05, 7.05], [4.34, 5.78, 7.05], [5.57, 7.88, 7.97], [5.55, 3.92, 8.22], [3.04, 5.9, 8.22], [2.51, 1.96, 8.21], [2.77, 7.87, 8.1], [2.8, 3.89, 8.21], [4.06, 5.95, 9.71], [1.21, 5.86, 9.41], [1.5, 1.87, 9.7], [4.34, 1.91, 9.43], [2.77, 3.93, 10.98], [2.8, 7.92, 10.97], [5.52, 1.98, 10.94], [0.05, 5.98, 10.93], [5.57, 3.87, 10.93], [0.02, 7.84, 10.94], [1.4, 1.91, 12.34], [4.18, 1.91, 12.34], [4.19, 5.87, 12.35], [1.39, 5.87, 12.35], [0.0, 7.89, 13.74], [0.0, 3.95, 13.74], [2.79, 5.95, 13.74], [2.79, 1.98, 13.74], [2.79, 7.84, 13.74], [2.79, 3.88, 13.74], [4.19, 5.87, 15.13], [1.39, 5.87, 15.13], [1.4, 1.91, 15.13], [4.18, 1.91, 15.13], [2.79, 3.93, 16.52], [2.79, 7.92, 16.52], [0.0, 1.98, 16.52], [0.0, 5.95, 16.52], [0.0, 3.88, 16.52], [0.0, 7.84, 16.52], [1.4, 1.91, 17.92], [4.18, 1.91, 17.92], [4.19, 5.87, 17.92], [1.39, 5.87, 17.92], [0.0, 7.89, 19.31], [0.0, 3.95, 19.31], [2.79, 5.95, 19.31], [2.79, 1.98, 19.31], [2.79, 7.84, 19.31], [2.79, 3.88, 19.31], [4.09, 5.91, 20.75], [1.33, 5.9, 20.65], [1.41, 1.9, 20.72], [4.18, 1.93, 20.72], [2.82, 3.97, 22.15], [2.84, 7.77, 22.01], [0.02, 1.91, 22.04], [0.07, 5.78, 22.15], [5.59, 3.91, 21.98], [5.51, 7.93, 22.11], [1.45, 2.06, 23.52], [4.26, 2.15, 23.56], [4.3, 5.71, 23.84], [1.42, 5.85, 23.32], [0.38, 7.75, 24.69], [0.12, 3.75, 24.96], [3.3, 6.12, 25.52], [2.91, 1.75, 24.74], [3.05, 7.93, 24.54], [2.32, 4.28, 25.7], [1.94, 6.83, 26.68], [0.64, 1.73, 26.42], [2.39, 3.5, 46.54], [0.76, 5.94, 46.71], [1.88, 0.69, 46.39], [0.88, 7.43, 46.02], [1.77, 4.88, 46.02], [2.08, 2.14, 45.65], [4.77, 3.07, 44.51], [0.63, 2.25, 44.46], [3.39, 2.13, 44.43], [0.07, 7.41, 44.45], [1.83, 5.18, 44.27], [4.61, 4.66, 44.0], [0.32, 5.85, 43.76], [0.35, 0.84, 43.41], [3.05, 4.81, 43.15], [3.1, 1.79, 42.77], [1.85, 0.63, 42.53], [4.65, 1.16, 42.25], [2.81, 3.4, 42.15], [0.53, 6.19, 42.07], [3.31, 6.09, 42.01], [1.95, 7.08, 41.63], [4.75, 6.04, 41.04], [4.75, 1.11, 40.51], [3.14, 3.63, 40.47], [4.66, 4.47, 40.24], [3.34, 1.97, 39.95], [1.97, 7.39, 39.94], [4.76, 7.39, 39.94], [0.55, 1.96, 39.92], [1.87, 4.47, 39.63], [0.35, 3.63, 39.4], [1.97, 1.11, 39.36], [1.96, 6.04, 38.84], [4.76, 7.08, 38.23], [0.54, 6.09, 37.84], [3.34, 6.17, 37.82], [0.03, 3.41, 37.72], [1.85, 1.18, 37.63], [4.65, 0.63, 37.32], [0.32, 1.82, 37.07], [0.32, 4.79, 36.7], [3.11, 0.82, 36.5], [3.11, 5.78, 36.13], [1.86, 4.6, 35.88], [4.63, 5.14, 35.57], [2.82, 7.37, 35.48], [0.55, 2.2, 35.39], [3.33, 2.13, 35.36], [1.97, 3.11, 34.97], [4.75, 2.07, 34.37], [4.75, 5.07, 33.84], [3.14, 7.6, 33.8], [4.66, 0.51, 33.58], [3.34, 5.93, 33.28], [1.97, 3.43, 33.27], [4.76, 3.43, 33.27], [0.55, 5.93, 33.25], [1.87, 0.51, 32.96], [0.35, 7.6, 32.73], [1.97, 5.07, 32.69], [1.96, 2.08, 32.16], [4.75, 3.1, 31.56], [0.54, 2.13, 31.17], [3.3, 2.24, 31.09], [0.04, 7.4, 31.04], [1.81, 5.08, 30.98], [4.63, 4.59, 30.68], [0.31, 5.78, 30.45], [0.33, 0.85, 30.01], [3.1, 4.8, 29.86], [3.09, 1.87, 29.39], [1.84, 0.68, 29.1], [4.67, 1.31, 28.88], [2.81, 3.49, 28.7], [0.55, 6.15, 28.78], [3.34, 6.22, 28.93], [1.97, 7.03, 28.32], [4.71, 6.22, 27.86], [4.88, 1.2, 27.16], [3.2, 3.72, 27.02], [4.39, 4.95, 26.77], [3.66, 2.19, 26.44], [4.54, 7.47, 26.75]], "largest_force_eV_per_A": 0.064}, "notes_on_the_results": {"warnings": ["BaSrTi₂O₆'s bare levels, and so the dipole, are those of its partly filled plane, and may be far from a real surface's. So may the line-up, where the crystals hardly bond.", "Alone, the slab of Si₃N₄ has states deep in its gap, as a face that isn't fully reconstructed does. Its bare levels, the dipole and the work may therefore be far from a real surface's, and so may the line-up where the crystals hardly bond.", "The joined cell has rearranged, moving an atom of O in BaSrTi₂O₆ by 2.0 Å, and another search could end elsewhere.", "The crystals have begun to react or mix, and the values include that. These atoms have lost at least half of their shortest bonds to their own crystal, and are bonded to the other: 2 O of BaSrTi₂O₆ (from Ti to Si)."]}, "run_times": ["structure search with the learned potential PET-MAD and D3 (154 atoms): 874 s on 16 vCPUs (AMD EPYC).", "r²SCAN+rVV10 potentials and edges of a bulk crystal in our DFT code, 2 runs (10 to 28 atoms): 8 to 10 s each on 16 vCPUs (AMD EPYC).", "HSE06 band edges of a bulk crystal in our DFT code, 2 runs (10 to 28 atoms): 11 to 12 s each on 16 vCPUs (AMD EPYC).", "r²SCAN+rVV10 relaxation of a slab in our DFT code, 5 runs (70 to 154 atoms): 65 to 1,153 s each on 16 vCPUs (AMD EPYC, Intel Xeon).", "r²SCAN+rVV10 single point of a slab in our DFT code, 5 runs (70 to 154 atoms): 28 to 173 s each on 16 vCPUs (AMD EPYC)."]}